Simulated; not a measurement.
{"material": "F-43m NbFeSb(110) on Fm-3m ZrO₂(110)", "family": "junctions of semiconductors and insulators", "design": {"substrate": "ZrO2 Fm-3m", "film": "NbFeSb", "fit": 1}, "method": "One abrupt interface between two stoichiometric slabs in vacuum, at 0 K, with the film strained to the substrate. Indices are on the axes of each space group's standard setting. Each crystal was relaxed beforehand in r²SCAN+rVV10 in VASP. The learned potential PET-MAD ranked its faces and endings, and with D3 chose the arrangement, and but for magnetic metals and some other magnets set the film's thinning and inner displacements and each slab's far face, which DFT holds as they are. r²SCAN+rVV10 in our DFT code (PAW, 480 eV, dipole correction) relaxed up to 6 Å on each side of the interface, and the same atoms of each slab alone, for up to three pairs of endings. The values are those of the pair with the highest work of separation less the cost of its two cuts, which is the potential's less what the bare slabs gain in DFT. Band edges are those of the unstrained bulk crystals in HSE06, plus any spin–orbit shift from r²SCAN in VASP, lined up by the atoms' potentials in each slab's middle, and followed to the interface along any field there.", "check_against_measurements": {"summary": "The valence offsets were compared with published measurements on 103 pairs, whatever face was measured, and the conduction offsets on 40, many of them derived from measured gaps. They were 0.91 and 0.93 eV off (root mean square). Half of the valence offsets were within 0.38 eV, but 19 missed by over 1 eV, and the worst by 3.9 eV. Sorted afterwards, those with a face that is said to be made neutral by a partly filled plane, or with a warning of a field, did no better than predicting no change, and those with a gap of over 6 eV were about 1.2 eV off. The work and the dipole are unchecked. About a fifth of the library was added after this comparison: most of its magnets, ordered alloys and semimetals, every crystal of over 24 atoms, and those with Pr, Nd or a noble gas.", "properties": {"valence offset": {"bar": "missed, with a mean error in a change of 0.92 eV, against a bar of 0.35 and 1.76 for predicting no change", "least_change_taken_as_resolved": "0.95 eV"}, "conduction offset": {"bar": "missed, with a mean error in a change of 0.70 eV, against a bar of 0.35 and 1.42 for predicting no change", "least_change_taken_as_resolved": "0.95 eV"}}}, "known_limit": "Our DFT code often warns that a k-mesh, which is shifted off Γ, lacks the crystal's symmetry. For 107 bulk crystals with that warning, the HSE06 gaps were within 0.1 eV of VASP's. Its effect on the slabs is untested.", "warnings": ["Nothing tests how far the two crystals would react in time, or whether this interface could be grown. Other faces, endings or oxygen contents can give very different values."], "caution": "Some of these results are doubtful; see the notes after them.", "substrate": {"formula": "ZrO2", "space_group": "Fm-3m", "lattice_lengths_A": [5.081, 5.081, 5.081], "face": "(110)", "cells_in_the_ending": 1, "outer_planes_before_relaxing": "ZrO₂, ZrO₂ at 1.8 Å", "on_the_relaxed_bare_face": "each element's outermost atom lies at a depth of 0.0 Å for O and 0.3 Å for Zr", "hse06_gap_eV": 5.0, "r2scan_rvv10_gap_without_spin_orbit_coupling_eV": 3.89, "spin_orbit_coupling_included": true, "bare_ionisation_energy_eV": 6.54, "bare_electron_affinity_eV": 1.55}, "film": {"formula": "NbFeSb", "space_group": "F-43m", "lattice_lengths_A": [5.91, 5.91, 5.91], "face": "(110)", "cells_in_the_ending": 1, "outer_planes_before_relaxing": "NbFeSb, NbFeSb at 2.1 Å", "on_the_relaxed_bare_face": "each element's outermost atom lies at a depth of 0.0 Å for Sb, 0.3 Å for Nb and 0.3 Å for Fe", "note": "The lattice lengths are the unstrained crystal's, and the bare levels the strained film's.", "hse06_gap_eV": 1.26, "r2scan_rvv10_gap_without_spin_orbit_coupling_eV": 0.75, "spin_orbit_coupling_included": true, "bare_ionisation_energy_eV": 4.7, "bare_electron_affinity_eV": 3.44}, "fit": "3 cells of NbFeSb(110) on 4 of ZrO₂(110), with [1-1-2] along [1-10], in 73.0 Å² and 231 atoms; the film is strained by −0.7% and −0.7% in the plane and +0.7% along its normal", "values": {"valence_offset_eV": 3.18, "conduction_offset_eV": -0.56, "work_of_separation_J_per_m2": 1.78, "shortest_distance_across_A": 1.96, "interface_dipole_eV": 1.34, "alignment": "straddling (type I), with the lower conduction edge in NbFeSb and the higher valence edge in NbFeSb"}, "standard_errors": {}, "definitions": {"valence_offset_eV": "The film's valence edge less the substrate's.", "conduction_offset_eV": "The film's conduction edge less the substrate's.", "work_of_separation_J_per_m2": "The energy to part the interface into two relaxed slabs, with the film still strained.", "shortest_distance_across_A": "The shortest distance between an atom of the substrate and one of the film.", "interface_dipole_eV": "How far joining raises the film's levels against the substrate's, from where a common vacuum level puts them."}, "search": ["the learned potential PET-MAD, with D3's dispersion, relaxed 32 placings, and has a work of separation of 1.94 J/m² for this one", "ZrO₂ ends, before relaxing and in one cell of its face, in ZrO₂, ZrO₂ at 1.8 Å", "NbFeSb ends, before relaxing and in one cell of its face, in NbFeSb, NbFeSb at 2.1 Å"], "other_endings": [], "bonding": "shortest distance across 1.96 Å (Fe–O, the film's atom first); contacts within 1.17 times their covalent radii and 0.7 Å of both atoms' shortest: Fe–O 2.7 per nm² at 1.96–2.16 Å, Nb–O 6.8 per nm² at 2.05–2.34 Å, Fe–Zr 2.7 per nm² at 2.59–2.85 Å, Nb–Zr 1.4 per nm² at 2.97 Å, Sb–Zr 5.5 per nm² at 3.00–3.65 Å", "structure": {"cell_A": [[7.185, 0.0, 0.0], [0.0, 10.161, 0.0], [0.0, 0.0, 56.0]], "symbols": "Zr O O Zr O O Zr O O Zr O O Zr O O Zr O O Zr O O Zr O O Zr O O Zr O O Zr O O Zr O O Zr O O Zr O O Zr O O Zr O O Zr O O Zr O O Zr O O Zr O O Zr O O Zr O O Zr O O Zr O O Zr O O Zr O O Zr O O Zr O O Zr O O Zr O O Zr O O Zr O O Zr O O Zr O O Zr O O Zr O O Zr O O Zr O O Zr O O Zr O O Zr O O Zr O O Zr O O Zr O O Nb Fe Sb Nb Fe Sb Nb Fe Sb Nb Fe Sb Nb Fe Sb Nb Fe Sb Nb Fe Sb Nb Fe Sb Nb Fe Sb Nb Fe Sb Nb Fe Sb Nb Fe Sb Nb Fe Sb Nb Fe Sb Nb Fe Sb Nb Fe Sb Nb Fe Sb Nb Fe Sb Nb Fe Sb Nb Fe Sb Nb Fe Sb Nb Fe Sb Nb Fe Sb Nb Fe Sb Nb Fe Sb Nb Fe Sb Nb Fe Sb Nb Fe Sb Nb Fe Sb Nb Fe Sb Nb Fe Sb Nb Fe Sb Nb Fe Sb", "substrate_atoms": 132, "positions_from_the_learned_potential_A": [[0.0, 10.16, 7.43], [1.8, 1.23, 7.16], [1.8, 3.86, 7.16], [1.8, 2.54, 8.82], [0.0, 3.8, 9.0], [0.0, 1.27, 9.0], [7.18, 0.0, 10.87], [1.8, 1.27, 10.79], [1.8, 3.82, 10.79], [1.8, 2.54, 12.58], [0.0, 3.81, 12.58], [0.0, 1.27, 12.58], [0.0, 0.0, 14.38], [1.8, 1.27, 14.38], [1.8, 3.81, 14.38], [1.8, 2.54, 16.18], [0.0, 3.81, 16.18], [0.0, 1.27, 16.18], [0.0, 0.0, 17.97], [1.8, 1.27, 17.97], [1.8, 3.81, 17.97], [1.8, 2.54, 19.77], [0.0, 3.81, 19.77], [0.0, 1.27, 19.77], [0.05, 10.16, 21.54], [1.78, 1.23, 21.58], [1.72, 3.78, 21.64], [1.73, 2.63, 23.35], [6.99, 3.9, 23.46], [0.0, 1.38, 23.45], [7.07, 0.23, 25.26], [1.87, 0.97, 25.35], [1.75, 3.83, 25.02], [0.0, 5.08, 7.43], [1.8, 6.31, 7.16], [1.8, 8.94, 7.16], [1.8, 7.62, 8.82], [0.0, 8.88, 9.0], [0.0, 6.35, 9.0], [7.18, 5.08, 10.87], [1.8, 6.35, 10.79], [1.8, 8.9, 10.79], [1.8, 7.62, 12.58], [0.0, 8.89, 12.58], [0.0, 6.35, 12.58], [0.0, 5.08, 14.38], [1.8, 6.35, 14.38], [1.8, 8.89, 14.38], [1.8, 7.62, 16.18], [0.0, 8.89, 16.18], [0.0, 6.35, 16.18], [0.0, 5.08, 17.97], [1.8, 6.35, 17.97], [1.8, 8.89, 17.97], [1.8, 7.62, 19.77], [0.0, 8.89, 19.77], [0.0, 6.35, 19.77], [7.14, 5.11, 21.53], [1.89, 6.32, 21.64], [1.78, 8.88, 21.46], [1.83, 7.62, 23.29], [0.34, 9.03, 23.55], [7.1, 6.42, 23.23], [0.01, 5.18, 25.23], [1.74, 6.47, 24.97], [0.85, 9.1, 26.57], [3.59, 10.16, 7.43], [5.39, 1.23, 7.16], [5.39, 3.86, 7.16], [5.39, 2.54, 8.82], [3.59, 3.8, 9.0], [3.59, 1.27, 9.0], [3.59, 0.0, 10.87], [5.39, 1.27, 10.79], [5.39, 3.82, 10.79], [5.39, 2.54, 12.58], [3.59, 3.81, 12.58], [3.59, 1.27, 12.58], [3.59, 0.0, 14.38], [5.39, 1.27, 14.38], [5.39, 3.81, 14.38], [5.39, 2.54, 16.18], [3.59, 3.81, 16.18], [3.59, 1.27, 16.18], [3.59, 0.0, 17.97], [5.39, 1.27, 17.97], [5.39, 3.81, 17.97], [5.39, 2.54, 19.77], [3.59, 3.81, 19.77], [3.59, 1.27, 19.77], [3.54, 10.15, 21.54], [5.4, 1.27, 21.61], [5.41, 3.8, 21.52], [5.39, 2.58, 23.25], [3.67, 3.9, 23.3], [3.56, 1.44, 23.31], [3.78, 0.28, 25.01], [5.3, 1.64, 25.32], [5.15, 4.49, 25.53], [3.59, 5.08, 7.43], [5.39, 6.31, 7.16], [5.39, 8.94, 7.16], [5.39, 7.62, 8.82], [3.59, 8.88, 9.0], [3.59, 6.35, 9.0], [3.59, 5.08, 10.87], [5.39, 6.35, 10.79], [5.39, 8.9, 10.79], [5.39, 7.62, 12.58], [3.59, 8.89, 12.58], [3.59, 6.35, 12.58], [3.59, 5.08, 14.38], [5.39, 6.35, 14.38], [5.39, 8.89, 14.38], [5.39, 7.62, 16.18], [3.59, 8.89, 16.18], [3.59, 6.35, 16.18], [3.59, 5.08, 17.97], [5.39, 6.35, 17.97], [5.39, 8.89, 17.97], [5.39, 7.62, 19.77], [3.59, 8.89, 19.77], [3.59, 6.35, 19.77], [3.66, 5.1, 21.47], [5.35, 6.33, 21.49], [5.42, 8.9, 21.74], [5.55, 7.71, 23.48], [3.28, 9.07, 23.46], [3.85, 6.51, 23.52], [3.29, 5.12, 24.95], [6.31, 7.04, 25.58], [5.42, 9.27, 24.77], [4.77, 4.1, 48.54], [7.11, 4.98, 48.48], [7.18, 2.39, 48.84], [1.14, 4.13, 46.63], [1.17, 1.57, 46.56], [5.92, 5.83, 46.49], [4.73, 4.13, 44.42], [7.12, 4.98, 44.42], [7.13, 2.43, 44.48], [1.13, 4.14, 42.35], [1.13, 1.6, 42.35], [3.53, 2.44, 42.35], [4.72, 4.14, 40.24], [7.12, 4.98, 40.24], [7.12, 2.44, 40.24], [1.13, 4.14, 38.14], [1.13, 1.6, 38.14], [5.93, 5.83, 38.14], [4.72, 4.14, 36.04], [7.12, 4.98, 36.04], [7.12, 2.44, 36.04], [1.13, 4.14, 33.93], [1.13, 1.6, 33.93], [5.93, 5.83, 33.93], [4.73, 4.11, 31.81], [7.13, 4.97, 31.88], [7.13, 2.42, 31.82], [1.18, 4.12, 29.78], [1.16, 1.55, 29.73], [5.92, 5.86, 29.79], [4.97, 4.17, 27.55], [7.17, 4.99, 27.85], [0.05, 2.45, 27.59], [7.16, 7.49, 48.54], [2.32, 8.37, 48.48], [2.39, 5.78, 48.84], [3.53, 7.52, 46.63], [3.56, 4.95, 46.56], [1.13, 9.21, 46.49], [7.13, 7.52, 44.42], [2.33, 8.36, 44.42], [2.34, 5.82, 44.48], [3.53, 7.52, 42.35], [3.52, 4.98, 42.35], [5.93, 5.83, 42.35], [7.12, 7.52, 40.24], [2.33, 8.37, 40.24], [2.33, 5.83, 40.24], [3.53, 7.52, 38.14], [3.52, 4.98, 38.14], [1.14, 9.21, 38.14], [7.12, 7.52, 36.04], [2.33, 8.37, 36.04], [2.33, 5.83, 36.04], [3.53, 7.52, 33.93], [3.52, 4.98, 33.93], [1.14, 9.21, 33.93], [7.12, 7.52, 31.86], [2.33, 8.37, 31.87], [2.34, 5.82, 31.85], [3.52, 7.52, 29.79], [3.57, 4.95, 29.79], [1.1, 9.18, 29.78], [7.0, 7.43, 27.44], [2.26, 8.42, 27.74], [2.42, 5.83, 27.72], [2.37, 0.72, 48.54], [4.72, 1.6, 48.48], [4.79, 9.16, 48.84], [5.93, 0.74, 46.63], [5.96, 8.34, 46.56], [3.53, 2.44, 46.49], [2.34, 0.74, 44.42], [4.73, 1.59, 44.42], [4.74, 9.2, 44.48], [5.92, 0.75, 42.35], [5.92, 8.37, 42.35], [1.14, 9.21, 42.35], [2.33, 0.75, 40.24], [4.72, 1.6, 40.24], [4.73, 9.21, 40.24], [5.92, 0.75, 38.14], [5.92, 8.37, 38.14], [3.53, 2.44, 38.14], [2.33, 0.75, 36.04], [4.72, 1.6, 36.04], [4.73, 9.21, 36.04], [5.92, 0.75, 33.93], [5.92, 8.37, 33.93], [3.53, 2.44, 33.93], [2.35, 0.76, 31.8], [4.72, 1.59, 31.79], [4.74, 9.22, 31.83], [5.93, 0.75, 29.67], [5.91, 8.38, 29.76], [3.57, 2.42, 29.57], [2.22, 0.65, 27.53], [4.77, 1.58, 27.41], [4.67, 9.13, 27.67]], "relaxed_positions_A": [[0.0, 10.16, 7.43], [1.8, 1.23, 7.16], [1.8, 3.86, 7.16], [1.8, 2.54, 8.82], [0.0, 3.8, 9.0], [0.0, 1.27, 9.0], [7.18, 0.0, 10.87], [1.8, 1.27, 10.79], [1.8, 3.82, 10.79], [1.8, 2.54, 12.58], [0.0, 3.81, 12.58], [0.0, 1.27, 12.58], [0.0, 0.0, 14.38], [1.8, 1.27, 14.38], [1.8, 3.81, 14.38], [1.8, 2.54, 16.18], [0.0, 3.81, 16.18], [0.0, 1.27, 16.18], [0.0, 0.0, 17.97], [1.8, 1.27, 17.97], [1.8, 3.81, 17.97], [1.8, 2.54, 19.77], [0.0, 3.81, 19.77], [0.0, 1.27, 19.77], [0.04, 10.15, 21.6], [1.78, 1.19, 21.58], [1.71, 3.73, 21.64], [1.76, 2.6, 23.42], [6.94, 3.97, 23.46], [-0.02, 1.43, 23.42], [7.07, 0.33, 25.29], [1.86, 1.1, 25.23], [1.73, 3.88, 25.0], [0.0, 5.08, 7.43], [1.8, 6.31, 7.16], [1.8, 8.94, 7.16], [1.8, 7.62, 8.82], [0.0, 8.88, 9.0], [0.0, 6.35, 9.0], [7.18, 5.08, 10.87], [1.8, 6.35, 10.79], [1.8, 8.9, 10.79], [1.8, 7.62, 12.58], [0.0, 8.89, 12.58], [0.0, 6.35, 12.58], [0.0, 5.08, 14.38], [1.8, 6.35, 14.38], [1.8, 8.89, 14.38], [1.8, 7.62, 16.18], [0.0, 8.89, 16.18], [0.0, 6.35, 16.18], [0.0, 5.08, 17.97], [1.8, 6.35, 17.97], [1.8, 8.89, 17.97], [1.8, 7.62, 19.77], [0.0, 8.89, 19.77], [0.0, 6.35, 19.77], [7.15, 5.09, 21.58], [1.88, 6.28, 21.62], [1.79, 8.84, 21.45], [1.82, 7.62, 23.27], [0.35, 9.07, 23.52], [7.11, 6.5, 23.17], [-0.05, 5.26, 25.23], [1.72, 6.53, 24.98], [0.84, 9.24, 26.6], [3.59, 10.16, 7.43], [5.39, 1.23, 7.16], [5.39, 3.86, 7.16], [5.39, 2.54, 8.82], [3.59, 3.8, 9.0], [3.59, 1.27, 9.0], [3.59, 0.0, 10.87], [5.39, 1.27, 10.79], [5.39, 3.82, 10.79], [5.39, 2.54, 12.58], [3.59, 3.81, 12.58], [3.59, 1.27, 12.58], [3.59, 0.0, 14.38], [5.39, 1.27, 14.38], [5.39, 3.81, 14.38], [5.39, 2.54, 16.18], [3.59, 3.81, 16.18], [3.59, 1.27, 16.18], [3.59, 0.0, 17.97], [5.39, 1.27, 17.97], [5.39, 3.81, 17.97], [5.39, 2.54, 19.77], [3.59, 3.81, 19.77], [3.59, 1.27, 19.77], [3.55, 10.15, 21.59], [5.41, 1.23, 21.6], [5.41, 3.75, 21.5], [5.39, 2.58, 23.27], [3.66, 3.93, 23.32], [3.58, 1.45, 23.29], [3.77, 0.33, 25.06], [5.28, 1.73, 25.31], [5.1, 4.54, 25.54], [3.59, 5.08, 7.43], [5.39, 6.31, 7.16], [5.39, 8.94, 7.16], [5.39, 7.62, 8.82], [3.59, 8.88, 9.0], [3.59, 6.35, 9.0], [3.59, 5.08, 10.87], [5.39, 6.35, 10.79], [5.39, 8.9, 10.79], [5.39, 7.62, 12.58], [3.59, 8.89, 12.58], [3.59, 6.35, 12.58], [3.59, 5.08, 14.38], [5.39, 6.35, 14.38], [5.39, 8.89, 14.38], [5.39, 7.62, 16.18], [3.59, 8.89, 16.18], [3.59, 6.35, 16.18], [3.59, 5.08, 17.97], [5.39, 6.35, 17.97], [5.39, 8.89, 17.97], [5.39, 7.62, 19.77], [3.59, 8.89, 19.77], [3.59, 6.35, 19.77], [3.67, 5.1, 21.51], [5.35, 6.26, 21.45], [5.42, 8.85, 21.71], [5.55, 7.75, 23.56], [3.28, 9.09, 23.48], [3.83, 6.53, 23.47], [3.27, 5.17, 24.95], [6.23, 7.1, 25.53], [5.44, 9.41, 24.68], [4.81, 4.08, 48.54], [7.16, 4.96, 48.48], [7.23, 2.36, 48.83], [1.18, 4.11, 46.62], [1.21, 1.54, 46.56], [5.97, 5.8, 46.49], [4.78, 4.1, 44.42], [7.17, 4.95, 44.41], [7.18, 2.4, 44.48], [1.17, 4.11, 42.35], [1.17, 1.57, 42.35], [3.57, 2.41, 42.35], [4.77, 4.11, 40.24], [7.16, 4.96, 40.24], [7.17, 2.41, 40.24], [1.17, 4.11, 38.14], [1.17, 1.57, 38.14], [5.97, 5.8, 38.14], [4.77, 4.11, 36.03], [7.16, 4.96, 36.04], [7.17, 2.41, 36.04], [1.17, 4.11, 33.93], [1.17, 1.57, 33.93], [5.97, 5.8, 33.93], [4.76, 4.09, 31.82], [7.17, 4.96, 31.86], [7.16, 2.4, 31.82], [1.2, 4.11, 29.79], [1.17, 1.54, 29.69], [5.96, 5.83, 29.79], [4.92, 4.21, 27.55], [7.18, 5.03, 27.81], [0.01, 2.5, 27.64], [7.21, 7.46, 48.54], [2.37, 8.34, 48.48], [2.44, 5.75, 48.83], [3.57, 7.49, 46.62], [3.61, 4.93, 46.56], [1.18, 9.19, 46.49], [7.17, 7.49, 44.42], [2.38, 8.34, 44.41], [2.39, 5.79, 44.48], [3.57, 7.5, 42.35], [3.57, 4.96, 42.35], [5.97, 5.8, 42.35], [7.16, 7.5, 40.24], [2.37, 8.34, 40.24], [2.38, 5.8, 40.24], [3.57, 7.5, 38.14], [3.57, 4.96, 38.14], [1.18, 9.19, 38.14], [7.16, 7.5, 36.03], [2.37, 8.34, 36.04], [2.38, 5.8, 36.04], [3.57, 7.5, 33.93], [3.57, 4.96, 33.93], [1.18, 9.19, 33.93], [7.15, 7.5, 31.85], [2.36, 8.35, 31.83], [2.38, 5.81, 31.86], [3.55, 7.5, 29.76], [3.59, 4.97, 29.79], [1.14, 9.16, 29.76], [7.03, 7.45, 27.49], [2.26, 8.41, 27.66], [2.39, 5.82, 27.74], [2.42, 0.69, 48.54], [4.76, 1.57, 48.48], [4.83, 9.14, 48.83], [5.97, 0.72, 46.62], [6.0, 8.31, 46.56], [3.57, 2.41, 46.49], [2.38, 0.72, 44.42], [4.77, 1.56, 44.41], [4.78, 9.18, 44.48], [5.96, 0.72, 42.35], [5.96, 8.34, 42.35], [1.18, 9.19, 42.35], [2.37, 0.72, 40.24], [4.76, 1.57, 40.24], [4.77, 9.19, 40.24], [5.96, 0.72, 38.14], [5.96, 8.34, 38.14], [3.57, 2.41, 38.14], [2.37, 0.72, 36.03], [4.76, 1.57, 36.04], [4.77, 9.19, 36.04], [5.96, 0.72, 33.93], [5.96, 8.34, 33.93], [3.57, 2.41, 33.93], [2.38, 0.74, 31.8], [4.75, 1.57, 31.77], [4.77, 9.2, 31.83], [5.95, 0.74, 29.67], [5.92, 8.36, 29.7], [3.59, 2.42, 29.59], [2.15, 0.72, 27.52], [4.76, 1.61, 27.41], [4.63, 9.2, 27.68]], "largest_force_eV_per_A": 0.044}, "notes_on_the_results": {"warnings": ["The slab of NbFeSb carries a field, by which its levels are put 0.16 eV lower at the interface than in its middle. The values are less sure for that.", "Alone, the slab of NbFeSb has states deep in its gap, as a face that isn't fully reconstructed does. Its bare levels, the dipole and the work may therefore be far from a real surface's, and so may the line-up where the crystals hardly bond.", "The joined cell has next to no gap in r²SCAN, so the offsets depend on how the states there are filled.", "The joined cell has rearranged, moving an atom of O in ZrO₂ by 1.8 Å, and another search could end elsewhere.", "The crystals have begun to react or mix, and the values include that. These atoms have lost at least half of their shortest bonds to their own crystal, and are bonded to the other: 1 O of ZrO₂ (from Zr to Fe)."]}, "run_times": ["structure search with the learned potential PET-MAD and D3 (231 atoms): 913 s on 16 vCPUs (AMD EPYC).", "r²SCAN+rVV10 potentials and edges of a bulk crystal in our DFT code, 2 runs (3 atoms): 3 s each on 16 vCPUs (AMD EPYC).", "HSE06 band edges of a bulk crystal in our DFT code, 2 runs (3 atoms): 7 to 11 s each on 16 vCPUs (AMD EPYC, Intel Xeon).", "r²SCAN+rVV10 relaxation of a slab in our DFT code, 3 runs (99 to 231 atoms): 104 to 1,449 s each on 16 vCPUs (AMD EPYC).", "r²SCAN+rVV10 single point of a slab in our DFT code, 3 runs (99 to 231 atoms): 48 to 562 s each on 16 vCPUs (AMD EPYC, Intel Xeon)."]}